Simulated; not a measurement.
{"material": "I-42m Cu₂ZnGeSe₄(001) on P-4m2 AlInP₂(001) [zincblende (100)]", "family": "junctions of semiconductors and insulators", "design": {"substrate": "AlInP2", "film": "Cu2ZnGeSe4", "fit": 1}, "method": "One abrupt interface between two stoichiometric slabs in vacuum, at 0 K, with the film strained to the substrate. Indices are on the axes of each space group's standard setting. Each crystal was relaxed beforehand in r²SCAN+rVV10 in VASP. The learned potential PET-MAD ranked its faces and endings, and with D3 chose the arrangement, and but for magnetic metals and some other magnets set the film's thinning and inner displacements and each slab's far face, which DFT holds as they are. r²SCAN+rVV10 in our DFT code (PAW, 480 eV, dipole correction) relaxed up to 6 Å on each side of the interface, and the same atoms of each slab alone, for up to three pairs of endings. The values are those of the pair with the highest work of separation less the cost of its two cuts, which is the potential's less what the bare slabs gain in DFT. Band edges are those of the unstrained bulk crystals in HSE06, plus any spin–orbit shift from r²SCAN in VASP, lined up by the atoms' potentials in each slab's middle, and followed to the interface along any field there.", "check_against_measurements": {"summary": "The valence offsets were compared with published measurements on 103 pairs, whatever face was measured, and the conduction offsets on 40, many of them derived from measured gaps. They were 0.91 and 0.93 eV off (root mean square). Half of the valence offsets were within 0.38 eV, but 19 missed by over 1 eV, and the worst by 3.9 eV. Sorted afterwards, those with a face that is said to be made neutral by a partly filled plane, or with a warning of a field, did no better than predicting no change, and those with a gap of over 6 eV were about 1.2 eV off. The work and the dipole are unchecked. About a fifth of the library was added after this comparison: most of its magnets, ordered alloys and semimetals, every crystal of over 24 atoms, and those with Pr, Nd or a noble gas.", "properties": {"valence offset": {"bar": "missed, with a mean error in a change of 0.92 eV, against a bar of 0.35 and 1.76 for predicting no change", "least_change_taken_as_resolved": "0.95 eV"}, "conduction offset": {"bar": "missed, with a mean error in a change of 0.70 eV, against a bar of 0.35 and 1.42 for predicting no change", "least_change_taken_as_resolved": "0.95 eV"}}}, "warnings": ["Under this face, AlInP₂'s ordered cell has planes with unlike shares of In and Al, where a random alloy's are alike. So its bare levels and the values belong to this ordering and ending, and needn't be the alloy's.", "AlInP₂ is a small ordered cell, which stands for a crystal whose mixed atoms are usually disordered. Its gap and band edges may differ from a random one's by a few tenths of an eV.", "Nothing tests how far the two crystals would react in time, or whether this interface could be grown. Other faces, endings or oxygen contents can give very different values."], "caution": "Some of these results are doubtful; see the notes after them.", "substrate": {"formula": "AlInP2", "space_group": "P-4m2", "lattice_lengths_A": [4.0, 4.0, 5.688], "face": "(001)", "cells_in_the_ending": 2, "outer_planes_before_relaxing": "In, P₂ at 1.5 Å, Al₂ at 2.8 Å", "on_the_relaxed_bare_face": "each element's outermost atom lies at a depth of 0.0 Å for In, 0.3 Å for P and 1.7 Å for Al", "hse06_gap_eV": 2.19, "r2scan_rvv10_gap_without_spin_orbit_coupling_eV": 1.84, "spin_orbit_coupling_included": true, "bare_ionisation_energy_eV": 5.24, "bare_electron_affinity_eV": 3.06}, "film": {"formula": "Cu2ZnGeSe4", "space_group": "I-42m", "lattice_lengths_A": [5.562, 5.562, 11.136], "face": "(001)", "cells_in_the_ending": 1, "outer_planes_before_relaxing": "Cu, Se₂ at 1.3 Å, ZnGe at 2.8 Å (the cut goes through a plane of Cu₂, and leaves it partly filled, with Cu)", "on_the_relaxed_bare_face": "each element's outermost atom lies at a depth of 0.0 Å for Cu, 0.2 Å for Se, 1.6 Å for Zn and 1.6 Å for Ge", "note": "The lattice lengths are the unstrained crystal's, and the bare levels the strained film's.", "hse06_gap_eV": 0.8, "r2scan_rvv10_gap_without_spin_orbit_coupling_eV": 0.11, "spin_orbit_coupling_included": true, "bare_ionisation_energy_eV": 5.22, "bare_electron_affinity_eV": 4.42}, "fit": "1 cell of Cu₂ZnGeSe₄(001) on 2 of AlInP₂(001), with [100] along [110], in 32.0 Å² and 64 atoms; the film is strained by +1.7% and +1.7% in the plane and −2.1% along its normal", "values": {"valence_offset_eV": -0.34, "conduction_offset_eV": -1.73, "work_of_separation_J_per_m2": 1.55, "shortest_distance_across_A": 2.24, "interface_dipole_eV": -0.37, "alignment": "staggered (type II), with the lower conduction edge in Cu₂ZnGeSe₄ and the higher valence edge in AlInP₂"}, "standard_errors": {"valence_offset_eV": 0.2, "conduction_offset_eV": 0.2, "interface_dipole_eV": 0.2}, "definitions": {"valence_offset_eV": "The film's valence edge less the substrate's.", "conduction_offset_eV": "The film's conduction edge less the substrate's.", "work_of_separation_J_per_m2": "The energy to part the interface into two relaxed slabs, with the film still strained.", "shortest_distance_across_A": "The shortest distance between an atom of the substrate and one of the film.", "interface_dipole_eV": "How far joining raises the film's levels against the substrate's, from where a common vacuum level puts them.", "standard_errors": "Rough allowances for tied endings, a field in a slab, charge in r²SCAN's bands or a semimetal's gap on the k-mesh. They aren't statistical, and leave out the method's own error."}, "search": ["the learned potential PET-MAD, with D3's dispersion, relaxed 32 placings, and has a work of separation of 1.54 J/m² for this one", "AlInP₂(001) is made neutral by a partly filled outer plane, and ends, before relaxing and in 2 cells of its face, in In, P₂ at 1.5 Å, Al₂ at 2.8 Å", "Cu₂ZnGeSe₄ ends, before relaxing and in one cell of its face, in Cu, Se₂ at 1.3 Å, ZnGe at 2.8 Å (the cut goes through a plane of Cu₂, and leaves it partly filled, with Cu)", "AlInP₂'s indices are on its ordered cell's axes, and its (001) is the (100) face of its parent zincblende"], "other_endings": [], "bonding": "shortest distance across 2.24 Å (Cu–P, the film's atom first); contacts within 1.17 times their covalent radii and 0.7 Å of both atoms' shortest: Cu–P 6.3 per nm² at 2.24 Å, Se–In 6.3 per nm² at 2.74 Å", "structure": {"cell_A": [[4.0, 4.0, 0.0], [-4.0, 4.0, 0.0], [0.0, 0.0, 56.0]], "symbols": "In P P Al Al P P In In P P Al Al P P In In P P Al Al P P In In P P Al Al P P In Cu Se Se Zn Ge Se Se Cu Cu Se Se Zn Ge Se Se Cu Cu Se Se Zn Ge Se Se Cu Cu Se Se Zn Ge Se Se Cu", "substrate_atoms": 32, "positions_from_the_learned_potential_A": [[-0.0, 0.01, 6.86], [-0.0, 5.65, 7.16], [-0.0, 2.36, 7.16], [2.0, 2.0, 8.52], [2.0, 6.0, 8.52], [2.02, 4.0, 9.84], [-2.02, 4.0, 9.84], [0.0, 0.0, 11.38], [0.0, 4.0, 11.38], [-0.0, 6.0, 12.93], [0.0, 2.0, 12.93], [2.0, 2.0, 14.23], [2.0, 6.0, 14.23], [2.0, 4.0, 15.52], [-2.0, 4.0, 15.52], [0.0, 0.0, 17.07], [0.0, 4.0, 17.07], [-0.0, 6.0, 18.62], [0.0, 2.0, 18.62], [2.0, 2.0, 19.92], [2.0, 6.0, 19.92], [2.0, 4.0, 21.21], [-2.0, 4.0, 21.21], [0.0, 8.0, 22.78], [-0.0, 4.0, 22.76], [0.01, 5.98, 24.31], [-0.0, 2.01, 24.31], [2.0, 2.0, 25.6], [-2.0, 2.0, 25.62], [2.18, 3.98, 26.91], [-2.19, 4.01, 26.9], [-0.0, 3.99, 28.03], [-0.01, 3.98, 49.14], [-2.22, 4.06, 48.98], [2.21, 3.89, 48.98], [1.99, 5.98, 47.59], [-2.01, 5.98, 47.53], [0.03, 1.99, 46.11], [-0.05, 5.97, 46.12], [-0.01, 7.98, 44.81], [-0.01, 3.98, 44.81], [1.99, 4.02, 43.5], [-2.01, 3.94, 43.5], [-2.01, 5.98, 42.09], [1.99, 5.98, 42.08], [0.04, 5.98, 40.67], [-0.05, 1.98, 40.67], [-0.01, 3.98, 39.36], [-0.01, 7.98, 39.36], [-2.01, 4.02, 38.05], [1.99, 3.94, 38.05], [1.99, 5.98, 36.64], [-2.01, 5.98, 36.64], [0.04, 1.98, 35.22], [-0.05, 5.98, 35.22], [-0.0, 7.98, 33.91], [-0.0, 3.98, 33.91], [1.99, 4.04, 32.59], [-2.0, 3.94, 32.59], [1.99, 1.99, 31.21], [1.99, 5.99, 31.17], [0.0, 6.09, 29.78], [-0.02, 1.89, 29.77], [0.0, 7.99, 28.22]], "relaxed_positions_A": [[-0.0, 0.01, 6.86], [-0.0, 5.65, 7.16], [-0.0, 2.36, 7.16], [2.0, 2.0, 8.52], [2.0, 6.0, 8.52], [2.02, 4.0, 9.84], [-2.02, 4.0, 9.84], [0.0, 0.0, 11.38], [0.0, 4.0, 11.38], [0.0, 6.0, 12.93], [0.0, 2.0, 12.93], [2.0, 2.0, 14.23], [2.0, 6.0, 14.23], [2.0, 4.0, 15.52], [-2.0, 4.0, 15.52], [0.0, 0.0, 17.07], [0.0, 4.0, 17.07], [0.0, 6.0, 18.62], [0.0, 2.0, 18.62], [2.0, 2.0, 19.92], [2.0, 6.0, 19.92], [2.0, 4.0, 21.21], [-2.0, 4.0, 21.21], [0.0, 8.0, 22.77], [-0.0, 4.0, 22.75], [0.0, 5.98, 24.31], [-0.01, 2.01, 24.31], [2.0, 2.0, 25.59], [-2.0, 2.0, 25.61], [2.19, 3.98, 26.91], [-2.19, 4.02, 26.91], [-0.0, 4.0, 28.02], [-0.01, 3.98, 49.15], [-2.22, 4.07, 48.99], [2.21, 3.9, 48.99], [2.0, 5.99, 47.6], [-2.01, 5.98, 47.54], [0.03, 2.0, 46.12], [-0.04, 5.98, 46.12], [-0.01, 7.99, 44.82], [-0.01, 3.99, 44.82], [1.99, 4.03, 43.51], [-2.0, 3.94, 43.51], [-2.0, 5.98, 42.09], [2.0, 5.99, 42.09], [0.04, 5.99, 40.67], [-0.05, 1.99, 40.68], [-0.01, 3.99, 39.37], [-0.01, 7.99, 39.37], [-2.01, 4.03, 38.06], [2.0, 3.94, 38.06], [2.0, 5.98, 36.64], [-2.0, 5.99, 36.64], [0.04, 1.99, 35.22], [-0.05, 5.99, 35.23], [-0.0, 7.99, 33.92], [-0.0, 3.99, 33.92], [1.99, 4.04, 32.62], [-2.0, 3.94, 32.62], [1.99, 1.99, 31.22], [2.0, 5.99, 31.18], [0.01, 6.1, 29.78], [-0.02, 1.89, 29.78], [-0.0, 7.99, 28.22]], "largest_force_eV_per_A": 0.016}, "notes_on_the_results": {"known_limit": "Our DFT code often warns that a k-mesh, which is shifted off Γ, lacks the crystal's symmetry. For 107 bulk crystals with that warning, the HSE06 gaps were within 0.1 eV of VASP's. Its effect on the slabs is untested. ", "warnings": ["AlInP₂'s bare levels, and so the dipole, are those of its partly filled plane, and may be far from a real surface's. So may the line-up, where the crystals hardly bond.", "Cu₂ZnGeSe₄'s bare levels, and so the dipole, are those of its partly filled plane, and may be far from a real surface's. So may the line-up, where the crystals hardly bond.", "In r²SCAN's narrower gaps the two crystals' bands overlap, so charge that passes between them may make the offsets too small."]}, "run_times": ["structure search with the learned potential PET-MAD and D3 (64 atoms): 177 s on 16 vCPUs (AMD EPYC).", "r²SCAN+rVV10 potentials and edges of a bulk crystal in our DFT code, 2 runs (4 to 8 atoms): 5 to 9 s each on 16 vCPUs (AMD EPYC, Intel Xeon).", "HSE06 band edges of a bulk crystal in our DFT code, 2 runs (4 to 8 atoms): 7 to 12 s each on 16 vCPUs (AMD EPYC).", "r²SCAN+rVV10 relaxation of a slab in our DFT code, 3 runs (32 to 64 atoms): 41 to 244 s each on 16 vCPUs (AMD EPYC, Intel Xeon).", "r²SCAN+rVV10 single point of a slab in our DFT code, 3 runs (32 to 64 atoms): 11 to 134 s each on 16 vCPUs (AMD EPYC, Intel Xeon)."]}